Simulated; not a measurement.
{"property": "how strain changes a point defect's energies", "host": "bixbyite Y2O3", "formula": "Y2O3", "defect": "F on a site of O paired with Hf on a site of Y", "symbol": "F_O–Hf_Y", "method": "Plane-wave PAW DFT, in a supercell of 160 sites with one k-point away from Γ, Gaussian smearing of 0.01 eV and no symmetry, at 0 K and without vibrations, dispersion or spin–orbit coupling. Each charge starts from its own lowest site, structure and spin, which a search of many sites, rebonded shapes and random moves had found in r²SCAN and HSE06, without strain and with an older build. HSE06 relaxed the atoms to 0.005 eV/Å without strain, and to 0.01 at each strain of the series. DD-r²SCAN and r²SCAN each moved the atoms again, without strain. Each method has its own lattice and elastic constants, and its cutoff's middle is 510 eV in HSE06, 570 eV in DD-r²SCAN and 570 eV in r²SCAN. DD-r²SCAN is a dielectric-dependent global hybrid on r²SCAN, whose 26.7% of exact exchange is the inverse of r²SCAN's optical permittivity. Each relaxed cell was searched for lower electronic states, with an open shell's net spin held. A strained one starts from the unstrained structure and magnetic order, so another form may come lower under strain. Dipoles come from the stress less the perfect supercell's, averaged over the defect's own symmetry. Charged formation energies have Kumagai and Oba's correction, with r²SCAN's static permittivity and its slope in the strain. Their dipoles take the band edge's own slope, in place of the program's estimated offset.", "known_error": "Against measurements, and as a share of their mean size, HSE06 missed the volumes of 12 dopants in Si, Ge, GaAs and diamond by 20% on average, the pressure shifts of 16 levels in Si, Ge, GaAs and InP by 19%, and the traceless dipoles of 6 defects in Si and diamond by 26%, with every clear sign right. Most of those levels' shifts are largely the band's own. No other host was checked, and so no oxide or nitride.", "definitions": "Strain and stress are positive in tension. The conventional cell's a lies along x and its b in the plane of x and y, and tensors are listed as xx, yy, zz, yz, xz and xy. The elastic dipole is minus the formation energy's slope in the strain, with the atoms' chemical potentials fixed. The relaxation volume is that energy's slope in the pressure, where 1 Å³ is 6.24 meV/GPa. It's the crystal's change of volume at a fixed number of sites. An atom's listed neighbours are only its nearest, and may leave out bonds that are over about a tenth longer. A charged defect's values depend on where its electrons go, and have the Fermi level tied to the valence band's top unless they name the conduction band. Where a strain splits either edge, dipoles and slopes take its mean, while the series takes the highest valence state and the lowest conduction one. Under biaxial strain the crystal is a film on the named plane with a free face, and under uniaxial stress a bar along the named direction with free sides, both by linear elasticity. Slopes are for the printed orientation under each equivalent plane or direction. The series takes at each sign the one that lowers the energy most, as if the defect could turn. Each charge is oriented and turned by itself, so the difference of two charges' printed slopes needn't be a level's. The values hold only for the printed form and its copies under the host's symmetry. Any form on an unlike site or along an unlike bond wasn't strained, though it can lie close in energy and have slopes of the other sign.", "notes": ["At the charge +2: In the search this pair lay above its separated parts at every Fermi level, so it isn't bound, and would last only while they can't move.", "By the search it can also take the charge -2, at which it wasn't strained.", "All the methods share a supercell and k-point that needn't have the host's symmetry. Where an unpaired electron has nearly equal orbitals to choose from, that can pick one or turn the dipole."], "host_crystal": {"space_group": "Ia-3", "a_b_c_Å": {"HSE06": [10.587, 10.587, 10.587], "DD-r²SCAN": [10.566, 10.566, 10.566], "r²SCAN": [10.609, 10.609, 10.609]}, "volume_per_atom_Å3": {"HSE06": 14.83, "DD-r²SCAN": 14.75, "r²SCAN": 14.93}, "bulk_modulus_GPa": {"HSE06": 149, "DD-r²SCAN": 156, "r²SCAN": 149}, "elastic_constants_in_HSE06_GPa": {"C11": 226, "C12": 110, "C44": 76}, "band_gap_eV": {"HSE06": 5.69, "DD-r²SCAN": 6.87, "r²SCAN": 4.67}, "gap_under_pressure_meV_per_GPa": {"HSE06": 28.9, "DD-r²SCAN": 29.2, "r²SCAN": 27.2}, "dipole_to_add_per_unit_charge_for_the_conduction_band_in_HSE06_eV": [4.3, 4.3, 4.3, 0.0, 0.0, 0.0]}, "states": [{"charge": 2, "net_spin_μB": 0, "structure_in_HSE06": {"point_group_within_0.1_Å": "1", "in_words": "One Hf has 5 O at 1.99 to 2.15 Å and 1 F at 2.51 Å, and lies on a site of Y, which in the perfect crystal has 6 neighbours at a mean 2.28 Å. One F has 3 Y at 2.33 to 2.38 Å, 1 Hf at 2.51 Å and 1 O at 2.74 Å, and lies on a site of O, which in the perfect crystal has 4 neighbours at a mean 2.28 Å.", "nearest_atoms_Å": ["F -0.69 -0.68 0.80", "Hf 0.69 0.68 -0.80", "O 2.16 1.67 -1.69", "O -0.08 1.98 0.60", "O -0.08 -0.87 -1.93", "O 2.06 -0.47 0.28", "O -0.56 1.83 -2.13", "Y -1.74 1.01 2.01", "Y -1.72 -2.13 -0.78", "Y 1.03 -2.11 1.62"]}, "Bader_charges_and_volumes_in_HSE06": "Hf +2.70 e and 10.9 Å³; F -0.87 e and 13.8 Å³; the perfect host's O -1.49 e and 16.2 Å³; the perfect host's Y +2.23 e and 12.8 Å³", "elastic_dipole_eV": {"HSE06": [-4.9, -3.9, -4.4, 0.6, 0.0, 0.3], "DD-r²SCAN": [-5.8, -4.7, -5.2, 0.5, 0.0, 0.4], "r²SCAN": [-5.4, -4.4, -4.8, 0.5, 0.0, 0.4]}, "relaxation_volume_Å3": {"HSE06": -4.8, "DD-r²SCAN": -5.4, "r²SCAN": -5.2}, "relaxation_volume_with_the_Fermi_level_at_the_conduction_band_Å3": {"HSE06": 4.5, "DD-r²SCAN": 4.0, "r²SCAN": 3.5}, "slopes_of_the_formation_energy": {"meV_per_%_of_biaxial_strain": {"(0 0 1)": {"HSE06": 46, "DD-r²SCAN": 53, "r²SCAN": 49}, "(0 1 0)": {"HSE06": 55, "DD-r²SCAN": 62, "r²SCAN": 58}, "(1 0 0)": {"HSE06": 35, "DD-r²SCAN": 42, "r²SCAN": 38}}, "meV_per_%_of_strain_under_uniaxial_stress": {"[1 1 0]": {"HSE06": 14, "DD-r²SCAN": 17, "r²SCAN": 15}, "[1 -1 0], [1 0 -1], [1 0 1]": {"HSE06": 22, "DD-r²SCAN": 25, "r²SCAN": 24}, "[0 1 -1]": {"HSE06": 21, "DD-r²SCAN": 23, "r²SCAN": 21}, "[0 1 1]": {"HSE06": 7, "DD-r²SCAN": 10, "r²SCAN": 10}}}}, {"charge": 0, "net_spin_μB": 0, "structure_in_HSE06": {"point_group_within_0.1_Å": "1", "in_words": "One F lies between the sites, with 4 Y at 2.27 to 2.44 Å and 5 O at 2.56 to 2.66 Å. One Hf has 5 O at 2.07 to 2.22 Å, and lies on a site of Y, which in the perfect crystal has 6 neighbours at a mean 2.28 Å. A site of O, which in the perfect crystal has 4 neighbours at a mean 2.28 Å, is empty, with 3 Y at 2.26 to 2.34 Å and 1 Hf at 2.34 Å from its middle.", "nearest_atoms_Å": ["Hf -0.97 -0.59 -1.87", "F 0.51 0.33 2.10", "O -1.91 -2.09 -0.79", "O 0.02 -2.09 -2.93", "O -2.25 0.21 -3.36", "O -2.26 0.64 -0.62", "O 0.46 0.66 -3.03", "Y 2.05 -0.90 0.89", "Y -0.86 1.71 0.93", "Y 1.73 1.76 -1.51", "Y -0.84 -1.19 3.39", "Y 1.68 1.69 3.75", "O 0.50 -2.21 1.84", "O 3.04 0.74 2.21", "O 0.59 2.93 2.22", "O -2.10 0.37 2.31", "O 0.09 0.37 4.72"]}, "Bader_charges_and_volumes_in_HSE06": "F -0.87 e and 11.6 Å³; Hf +1.73 e and 21.3 Å³", "elastic_dipole_eV": {"HSE06": [-1.6, -1.4, -3.3, 0.6, 1.6, -0.2], "DD-r²SCAN": [-2.1, -2.0, -3.9, 0.6, 1.5, -0.2], "r²SCAN": [-1.9, -1.7, -3.7, 0.6, 1.5, -0.2]}, "relaxation_volume_Å3": {"HSE06": -2.3, "DD-r²SCAN": -2.7, "r²SCAN": -2.7}, "slopes_of_the_formation_energy": {"meV_per_%_of_biaxial_strain": {"(0 0 1)": {"HSE06": -3, "DD-r²SCAN": 3, "r²SCAN": -1}, "(0 1 0)": {"HSE06": 35, "DD-r²SCAN": 40, "r²SCAN": 39}, "(1 0 0)": {"HSE06": 32, "DD-r²SCAN": 38, "r²SCAN": 35}}, "meV_per_%_of_strain_under_uniaxial_stress": {"[1 1 0]": {"HSE06": 1, "DD-r²SCAN": 3, "r²SCAN": 2}, "[1 -1 0]": {"HSE06": -3, "DD-r²SCAN": -1, "r²SCAN": -2}, "[1 0 -1]": {"HSE06": 33, "DD-r²SCAN": 34, "r²SCAN": 33}, "[1 0 1]": {"HSE06": -5, "DD-r²SCAN": -2, "r²SCAN": -2}, "[0 1 -1]": {"HSE06": 20, "DD-r²SCAN": 23, "r²SCAN": 21}, "[0 1 1]": {"HSE06": 6, "DD-r²SCAN": 8, "r²SCAN": 7}}}}, {"charge": -1, "net_spin_μB": 1, "structure_in_HSE06": {"point_group_within_0.04_Å": "1", "in_words": "One F has 3 Y at 2.26 to 2.37 Å, and lies 0.35 Å from a site of O, which in the perfect crystal has 4 neighbours at a mean 2.28 Å. One Hf has 4 O at 2.05 to 2.17 Å and 1 O at 2.42 Å, and lies 0.53 Å from a site of Y, which in the perfect crystal has 6 neighbours at a mean 2.28 Å. The largest moments, in μB, are 0.22 on Y.", "nearest_atoms_Å": ["Hf -0.93 -0.62 -1.09", "F 0.93 0.62 1.09", "O -1.45 -1.93 0.40", "O 0.47 -1.91 -1.87", "O -1.94 0.59 -2.48", "O -1.92 0.71 0.31", "Y 2.53 -0.75 1.92", "Y -0.70 2.11 1.76", "Y 2.09 1.95 -0.49", "O 0.80 0.82 -1.98"]}, "elastic_dipole_eV": {"HSE06": [3.6, 3.9, 2.0, 0.8, 3.0, 2.0], "DD-r²SCAN": [3.2, 3.6, 1.6, 0.8, 3.0, 2.1], "r²SCAN": [3.0, 3.4, 1.4, 0.8, 2.8, 2.0]}, "relaxation_volume_Å3": {"HSE06": 3.4, "DD-r²SCAN": 2.9, "r²SCAN": 2.8}, "relaxation_volume_with_the_Fermi_level_at_the_conduction_band_Å3": {"HSE06": -1.2, "DD-r²SCAN": -1.8, "r²SCAN": -1.6}, "slopes_of_the_formation_energy": {"meV_per_%_of_biaxial_strain": {"(0 0 1)": {"HSE06": -56, "DD-r²SCAN": -53, "r²SCAN": -50}, "(0 1 0)": {"HSE06": -17, "DD-r²SCAN": -11, "r²SCAN": -10}, "(1 0 0)": {"HSE06": -23, "DD-r²SCAN": -20, "r²SCAN": -18}}, "meV_per_%_of_strain_under_uniaxial_stress": {"[1 1 0]": {"HSE06": -47, "DD-r²SCAN": -46, "r²SCAN": -44}, "[1 -1 0]": {"HSE06": 2, "DD-r²SCAN": 3, "r²SCAN": 4}, "[1 0 -1]": {"HSE06": 29, "DD-r²SCAN": 31, "r²SCAN": 30}, "[1 0 1]": {"HSE06": -43, "DD-r²SCAN": -40, "r²SCAN": -38}, "[0 1 -1]": {"HSE06": 0, "DD-r²SCAN": 2, "r²SCAN": 3}, "[0 1 1]": {"HSE06": -19, "DD-r²SCAN": -18, "r²SCAN": -17}}}}], "levels": [{"transition": "(+2/0)", "notes": ["These charges' lowest forms are different centres, on unlike sites, along unlike axes or with their parts exchanged. So this level and its shifts hold only if the defect can move from one to the other."], "above_the_valence_band_eV": {"HSE06": 4.66, "DD-r²SCAN": 5.39, "r²SCAN": 3.89}, "growth_of_its_distance_from_the_valence_band_meV_per_GPa": {"HSE06": 8, "DD-r²SCAN": 8, "r²SCAN": 8}, "growth_of_its_distance_from_the_conduction_band_meV_per_GPa": {"HSE06": 21, "DD-r²SCAN": 21, "r²SCAN": 19}}, {"transition": "(0/-1)", "above_the_valence_band_eV": {"HSE06": 5.41, "DD-r²SCAN": 6.26, "r²SCAN": 4.62}, "growth_of_its_distance_from_the_valence_band_meV_per_GPa": {"HSE06": 35, "DD-r²SCAN": 35, "r²SCAN": 34}, "growth_of_its_distance_from_the_conduction_band_meV_per_GPa": {"HSE06": -6, "DD-r²SCAN": -6, "r²SCAN": -7}}], "agreement_of_the_methods": "Each of the defect's volumes and slopes has 3 methods. Of the 28 that aren't close to zero, they agree on every sign, and their range is a median 13% of the largest size. They agree on the order of the charges' volumes.", "series_in_HSE06": {"hydrostatic_pressure": {"volume_change_%": [-1.5, 0.0, 1.5], "pressure_GPa": [2.31, 0.0, -2.16], "band_gap_eV": [5.75, 5.685, 5.621], "charge_+2": {"change_in_formation_energy_meV": [-67, 0, 62], "the_same_at_the_conduction_band_meV": [62, 0, -67], "mean_distance_from_Hf_to_its_5_nearest_O_Å": [2.065, 2.071, 2.078], "mean_distance_from_F_to_its_3_nearest_Y_Å": [2.35, 2.362, 2.374]}, "charge_0": {"change_in_formation_energy_meV": [-33, 0, 30], "mean_distance_from_F_to_its_4_nearest_Y_Å": [2.345, 2.357, 2.369], "mean_distance_from_Hf_to_its_5_nearest_O_Å": [2.126, 2.134, 2.141]}, "charge_-1": {"change_in_formation_energy_meV": [44, 0, -49], "mean_distance_from_F_to_its_3_nearest_Y_Å": [2.309, 2.316, 2.323], "mean_distance_from_Hf_to_its_4_nearest_O_Å": [2.088, 2.093, 2.098]}, "(+2/0)_between_different_centres_above_the_valence_band_eV": [4.68, 4.663, 4.647], "(0/-1)_above_the_valence_band_eV": [5.484, 5.406, 5.328]}, "biaxial_strain_on_(0 0 1)_unless_another_is_named": {"strain_%": [-2.0, -1.0, 0.0, 1.0, 2.0], "stress_GPa": [-4.82, -2.34, 0.0, 2.22, 4.31], "volume_change_per_unit_strain": 1.02, "band_gap_eV": [5.732, 5.714, 5.685, 5.617, 5.537], "rise_of_the_valence_top_beyond_its_mean_slope_meV": [33, 13, 0, 23, 56], "charge_+2": {"plane": ["(0 1 0)", "(0 1 0)", null, "(1 0 0)", "(1 0 0)"], "change_in_formation_energy_meV": [-55, -31, 0, 76, 168], "the_same_at_the_conduction_band_meV": [39, 27, 0, -61, -129], "mean_distance_from_Hf_to_its_5_nearest_O_Å": [2.062, 2.067, 2.071, 2.075, 2.079], "mean_distance_from_F_to_its_3_nearest_Y_Å": [2.352, 2.357, 2.362, 2.369, 2.377]}, "charge_0": {"plane": ["(0 1 0)", "(0 1 0)", null, "(0 0 1)", "(0 0 1)"], "change_in_formation_energy_meV": [-54, -31, 0, 1, 7], "mean_distance_from_F_to_its_4_nearest_Y_Å": [2.342, 2.349, 2.357, 2.366, 2.375], "mean_distance_from_Hf_to_its_5_nearest_O_Å": [2.125, 2.129, 2.134, 2.139, 2.144]}, "charge_-1": {"plane": ["(0 1 0)", "(0 1 0)", null, "(0 0 1)", "(0 0 1)"], "change_in_formation_energy_meV": [15, 7, 0, -76, -156], "mean_distance_from_F_to_its_3_nearest_Y_Å": [2.297, 2.306, 2.316, 2.32, 2.325], "mean_distance_from_Hf_to_its_4_nearest_O_Å": [2.087, 2.091, 2.093, 2.096, 2.098]}, "(+2/0)_between_different_centres_above_the_valence_band_eV": [4.663, 4.663, 4.663, 4.626, 4.583], "(0/-1)_above_the_valence_band_eV": [5.476, 5.444, 5.406, 5.33, 5.244]}, "uniaxial_stress_along_[1 1 0]_unless_another_is_named": {"strain_%": [-1.0, 0.0, 1.0], "stress_GPa": [-1.86, 0.0, 1.8], "volume_change_per_unit_strain": 0.41, "band_gap_eV": [5.696, 5.685, 5.658], "rise_of_the_valence_top_beyond_its_mean_slope_meV": [5, 0, 8], "charge_+2": {"direction": ["[1 -1 0]", null, "[0 1 1]"], "change_in_formation_energy_meV": [-12, 0, 21], "the_same_at_the_conduction_band_meV": [10, 0, -34], "mean_distance_from_Hf_to_its_5_nearest_O_Å": [2.069, 2.071, 2.074], "mean_distance_from_F_to_its_3_nearest_Y_Å": [2.352, 2.362, 2.374]}, "charge_0": {"direction": ["[1 0 -1]", null, "[1 0 1]"], "change_in_formation_energy_meV": [-32, 0, -7], "mean_distance_from_F_to_its_4_nearest_Y_Å": [2.355, 2.357, 2.361], "mean_distance_from_Hf_to_its_5_nearest_O_Å": [2.13, 2.134, 2.133]}, "charge_-1": {"direction": ["[1 0 -1]", null, "[1 1 0]"], "change_in_formation_energy_meV": [-35, 0, -57], "mean_distance_from_F_to_its_3_nearest_Y_Å": [2.312, 2.316, 2.313], "mean_distance_from_Hf_to_its_4_nearest_O_Å": [2.091, 2.093, 2.089]}, "(+2/0)_between_different_centres_above_the_valence_band_eV": [4.653, 4.663, 4.649], "(0/-1)_above_the_valence_band_eV": [5.403, 5.406, 5.356]}}, "run_times": ["HSE06 relaxation and search for lower states of the perfect supercell, in the DFT code (160 atoms): 39 s on one H200.", "HSE06 relaxation and search for lower states, in the DFT code, 3 runs (160 atoms): 41 to 68 s each on one H100.", "HSE06 relaxations and searches for lower states under strain of the perfect supercell, in the DFT code, 7 runs (160 atoms): 62 to 134 s each on one H200.", "HSE06 relaxations and searches for lower states under strain of the perfect supercell, in the DFT code, 2 runs (160 atoms): 72 to 123 s each on one H100.", "HSE06 relaxations and searches for lower states under strain, in the DFT code, 3 runs (160 atoms): 285 to 338 s each on one H100.", "DD-r²SCAN relaxation and search for lower states of the perfect supercell, in the DFT code (160 atoms): 51 s on one H200.", "DD-r²SCAN relaxation and search for lower states, in the DFT code, 3 runs (160 atoms): 59 to 119 s each on one H100.", "r²SCAN relaxation and search for lower states of the perfect supercell, in the DFT code (160 atoms): 117 s on 16 vCPUs (AMD EPYC).", "r²SCAN relaxation and search for lower states, in the DFT code, 3 runs (160 atoms): 270 to 841 s each on 16 vCPUs (AMD EPYC 9755, Intel Xeon 6975P-C)."]}